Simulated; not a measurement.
{"material": "P4₂/nmc ZrO₂(100) on Pnma ScAlO₃(001)", "family": "junctions of semiconductors and insulators", "design": {"substrate": "ScAlO3", "film": "ZrO2 P4_2/nmc", "fit": 1}, "method": "One abrupt interface between two stoichiometric slabs in vacuum, at 0 K, with the film strained to the substrate. Indices are on the axes of each space group's standard setting. Each crystal was relaxed beforehand in r²SCAN+rVV10 in VASP. The learned potential PET-MAD ranked its faces and endings, and with D3 chose the arrangement, and but for magnetic metals and some other magnets set the film's thinning and inner displacements and each slab's far face, which DFT holds as they are. r²SCAN+rVV10 in our DFT code (PAW, 480 eV, dipole correction) relaxed up to 6 Å on each side of the interface, and the same atoms of each slab alone, for up to three pairs of endings. The values are those of the pair with the highest work of separation less the cost of its two cuts, which is the potential's less what the bare slabs gain in DFT. Band edges are those of the unstrained bulk crystals in HSE06, plus any spin–orbit shift from r²SCAN in VASP, lined up by the atoms' potentials in each slab's middle, and followed to the interface along any field there.", "check_against_measurements": {"summary": "The valence offsets were compared with published measurements on 103 pairs, whatever face was measured, and the conduction offsets on 40, many of them derived from measured gaps. They were 0.91 and 0.93 eV off (root mean square). Half of the valence offsets were within 0.38 eV, but 19 missed by over 1 eV, and the worst by 3.9 eV. Sorted afterwards, those with a face that is said to be made neutral by a partly filled plane, or with a warning of a field, did no better than predicting no change, and those with a gap of over 6 eV were about 1.2 eV off. The work and the dipole are unchecked. About a fifth of the library was added after this comparison: most of its magnets, ordered alloys and semimetals, every crystal of over 24 atoms, and those with Pr, Nd or a noble gas.", "properties": {"valence offset": {"bar": "missed, with a mean error in a change of 0.92 eV, against a bar of 0.35 and 1.76 for predicting no change", "least_change_taken_as_resolved": "0.95 eV"}, "conduction offset": {"bar": "missed, with a mean error in a change of 0.70 eV, against a bar of 0.35 and 1.42 for predicting no change", "least_change_taken_as_resolved": "0.95 eV"}}}, "warnings": ["Nothing tests how far the two crystals would react in time, or whether this interface could be grown. Other faces, endings or oxygen contents can give very different values."], "substrate": {"formula": "ScAlO3", "space_group": "Pnma", "lattice_lengths_A": [5.224, 7.183, 4.926], "face": "(001)", "cells_in_the_ending": 1, "outer_planes_before_relaxing": "O₂, O at 0.4 Å, Sc₂Al₂ at 0.9 Å, O at 1.5 Å", "on_the_relaxed_bare_face": "each element's outermost atom lies at a depth of 0.0 Å for O, 0.7 Å for Sc and 0.9 Å for Al", "hse06_gap_eV": 6.54, "r2scan_rvv10_gap_without_spin_orbit_coupling_eV": 5.15, "spin_orbit_coupling_included": false, "bare_ionisation_energy_eV": 7.71, "bare_electron_affinity_eV": 1.18}, "film": {"formula": "ZrO2", "space_group": "P4_2/nmc", "lattice_lengths_A": [3.596, 3.596, 5.201], "face": "(100)", "cells_in_the_ending": 1, "outer_planes_before_relaxing": "ZrO₂, ZrO₂ at 1.8 Å", "on_the_relaxed_bare_face": "each element's outermost atom lies at a depth of 0.0 Å for O and 0.3 Å for Zr", "note": "The lattice lengths are the unstrained crystal's, and the bare levels the strained film's.", "hse06_gap_eV": 5.69, "r2scan_rvv10_gap_without_spin_orbit_coupling_eV": 4.58, "spin_orbit_coupling_included": true, "bare_ionisation_energy_eV": 7.13, "bare_electron_affinity_eV": 1.44}, "fit": "2 cells of ZrO₂(100) on 1 of ScAlO₃(001), with [001] along [100], in 37.5 Å² and 146 atoms; the film is strained by +0.4% and −0.1% in the plane and +0.2% along its normal", "values": {"valence_offset_eV": -0.34, "conduction_offset_eV": -1.18, "work_of_separation_J_per_m2": 2.15, "shortest_distance_across_A": 2.04, "interface_dipole_eV": -0.92, "alignment": "staggered (type II), with the lower conduction edge in ZrO₂ and the higher valence edge in ScAlO₃"}, "standard_errors": {}, "definitions": {"valence_offset_eV": "The film's valence edge less the substrate's.", "conduction_offset_eV": "The film's conduction edge less the substrate's.", "work_of_separation_J_per_m2": "The energy to part the interface into two relaxed slabs, with the film still strained.", "shortest_distance_across_A": "The shortest distance between an atom of the substrate and one of the film.", "interface_dipole_eV": "How far joining raises the film's levels against the substrate's, from where a common vacuum level puts them."}, "search": ["the learned potential PET-MAD, with D3's dispersion, relaxed 32 placings, and has a work of separation of 2.24 J/m² for this one", "ScAlO₃ ends, before relaxing and in one cell of its face, in O₂, O at 0.4 Å, Sc₂Al₂ at 0.9 Å, O at 1.5 Å", "ZrO₂ ends, before relaxing and in one cell of its face, in ZrO₂, ZrO₂ at 1.8 Å"], "other_endings": [], "bonding": "shortest distance across 2.04 Å (O–Sc, the film's atom first); contacts within 1.17 times their covalent radii and 0.7 Å of both atoms' shortest: O–Sc 5.3 per nm² at 2.04–2.35 Å, Zr–O 5.3 per nm² at 2.10 Å", "structure": {"cell_A": [[5.224, 0.0, 0.0], [0.0, 7.183, 0.0], [0.0, 0.0, 53.76]], "symbols": "O O O Sc Al Al Sc O O O O O O Sc Al Al Sc O O O O O O Sc Al Al Sc O O O O O O Sc Al Al Sc O O O O O O Sc Al Al Sc O O O O O O Sc Al Al Sc O O O O O O Sc Al Al Sc O O O O O O Sc Al Al Sc O O O Zr O O Zr O O Zr O O Zr O O Zr O O Zr O O Zr O O Zr O O Zr O O Zr O O Zr O O Zr O O Zr O O Zr O O Zr O O Zr O O Zr O O Zr O O Zr O O Zr O O Zr O O Zr O O", "substrate_atoms": 80, "positions_from_the_learned_potential_A": [[0.85, 3.78, 7.4], [0.85, 7.0, 7.4], [2.44, 1.8, 7.71], [5.11, 5.39, 8.08], [2.49, 0.04, 8.25], [2.49, 3.55, 8.25], [0.34, 1.79, 8.13], [2.97, 5.39, 8.27], [4.16, 3.15, 9.14], [4.16, 0.44, 9.15], [1.63, 3.23, 9.84], [1.63, 0.36, 9.84], [0.25, 5.39, 10.08], [2.98, 1.8, 10.54], [5.21, 0.01, 10.66], [5.21, 3.58, 10.66], [2.22, 5.39, 10.85], [4.99, 1.8, 11.27], [3.64, 4.05, 11.63], [3.64, 6.72, 11.63], [1.02, 4.05, 12.21], [1.02, 6.72, 12.21], [2.39, 1.8, 12.56], [4.86, 5.39, 13.04], [2.61, 0.0, 13.14], [2.61, 3.59, 13.14], [0.36, 1.8, 13.25], [2.84, 5.39, 13.73], [4.21, 3.16, 14.09], [4.21, 0.43, 14.09], [1.59, 3.16, 14.67], [1.59, 0.43, 14.67], [0.22, 5.39, 15.02], [2.98, 1.8, 15.5], [0.0, 0.0, 15.61], [0.0, 3.59, 15.61], [2.25, 5.39, 15.71], [5.0, 1.8, 16.19], [3.63, 4.03, 16.55], [3.63, 6.75, 16.55], [1.02, 4.03, 17.13], [1.02, 6.75, 17.13], [2.39, 1.8, 17.49], [4.86, 5.39, 17.97], [2.61, 0.0, 18.07], [2.61, 3.59, 18.07], [0.36, 1.8, 18.17], [2.84, 5.39, 18.66], [4.21, 3.16, 19.01], [4.21, 0.43, 19.01], [1.59, 3.16, 19.59], [1.59, 0.43, 19.59], [0.22, 5.39, 19.95], [2.98, 1.8, 20.43], [0.0, 0.0, 20.53], [0.0, 3.59, 20.53], [2.25, 5.39, 20.64], [5.0, 1.8, 21.12], [3.61, 4.05, 21.44], [3.61, 6.73, 21.44], [1.05, 4.04, 22.05], [1.05, 6.73, 22.05], [2.38, 1.8, 22.47], [4.83, 5.39, 22.83], [2.62, 7.18, 23.02], [2.62, 3.6, 23.02], [0.36, 1.8, 23.11], [2.84, 5.39, 23.64], [4.33, 3.36, 23.71], [4.33, 0.24, 23.71], [1.64, 3.2, 24.64], [1.64, 0.39, 24.65], [0.33, 5.39, 25.22], [2.78, 1.8, 25.82], [5.13, 0.03, 25.28], [5.13, 3.56, 25.28], [2.38, 5.39, 25.66], [4.94, 1.8, 25.67], [3.61, 3.81, 26.31], [3.61, 6.97, 26.3], [3.39, 0.0, 46.01], [2.26, 1.8, 46.36], [4.72, 1.8, 46.3], [0.84, 1.8, 44.76], [2.03, 0.0, 44.5], [4.68, 0.0, 44.46], [3.85, 0.0, 42.53], [2.9, 1.8, 42.53], [0.28, 1.8, 42.69], [1.3, 1.8, 40.84], [2.33, 0.0, 40.84], [4.94, 0.0, 40.84], [3.92, 7.18, 39.04], [2.89, 1.79, 39.04], [0.28, 1.79, 39.04], [1.3, 1.8, 37.24], [2.33, 0.0, 37.24], [4.94, 0.0, 37.24], [3.92, 7.18, 35.44], [2.89, 1.79, 35.44], [0.28, 1.79, 35.44], [1.3, 1.8, 33.64], [2.33, 0.0, 33.64], [4.94, 0.0, 33.64], [3.86, 7.18, 31.92], [2.89, 1.8, 31.92], [0.27, 1.8, 31.81], [0.92, 1.8, 29.84], [2.12, 0.05, 29.9], [4.8, 7.14, 30.08], [3.55, 7.15, 28.39], [2.3, 1.79, 27.78], [4.74, 1.8, 28.4], [3.39, 3.59, 46.01], [2.26, 5.39, 46.36], [4.72, 5.39, 46.3], [0.84, 5.39, 44.76], [2.03, 3.59, 44.5], [4.68, 3.59, 44.46], [3.85, 3.59, 42.53], [2.9, 5.39, 42.53], [0.28, 5.39, 42.69], [1.3, 5.39, 40.84], [2.33, 3.59, 40.84], [4.94, 3.6, 40.84], [3.92, 3.59, 39.04], [2.89, 5.38, 39.04], [0.28, 5.38, 39.04], [1.3, 5.39, 37.24], [2.33, 3.59, 37.24], [4.94, 3.6, 37.24], [3.92, 3.59, 35.44], [2.89, 5.38, 35.44], [0.28, 5.38, 35.44], [1.3, 5.39, 33.64], [2.33, 3.59, 33.64], [4.94, 3.6, 33.64], [3.86, 3.6, 31.92], [2.87, 5.39, 31.86], [0.28, 5.39, 31.84], [0.94, 5.39, 29.81], [2.12, 3.55, 29.9], [4.8, 3.64, 30.08], [3.55, 3.64, 28.39], [2.22, 5.39, 28.0], [4.78, 5.39, 28.31]], "relaxed_positions_A": [[0.85, 3.78, 7.4], [0.85, 7.0, 7.4], [2.44, 1.8, 7.71], [5.11, 5.39, 8.08], [2.49, 0.04, 8.25], [2.49, 3.55, 8.25], [0.34, 1.79, 8.13], [2.97, 5.39, 8.27], [4.16, 3.15, 9.14], [4.16, 0.44, 9.15], [1.63, 3.23, 9.84], [1.63, 0.36, 9.84], [0.25, 5.39, 10.08], [2.98, 1.8, 10.54], [5.21, 0.01, 10.66], [5.21, 3.58, 10.66], [2.22, 5.39, 10.85], [4.99, 1.8, 11.27], [3.64, 4.05, 11.63], [3.64, 6.72, 11.63], [1.02, 4.05, 12.21], [1.02, 6.72, 12.21], [2.39, 1.8, 12.56], [4.86, 5.39, 13.04], [2.61, 0.0, 13.14], [2.61, 3.59, 13.14], [0.36, 1.8, 13.25], [2.84, 5.39, 13.73], [4.21, 3.16, 14.09], [4.21, 0.43, 14.09], [1.59, 3.16, 14.67], [1.59, 0.43, 14.67], [0.22, 5.39, 15.02], [2.98, 1.8, 15.5], [0.0, 0.0, 15.61], [0.0, 3.59, 15.61], [2.25, 5.39, 15.71], [5.0, 1.8, 16.19], [3.63, 4.03, 16.55], [3.63, 6.75, 16.55], [1.02, 4.03, 17.13], [1.02, 6.75, 17.13], [2.39, 1.8, 17.49], [4.86, 5.39, 17.97], [2.61, 0.0, 18.07], [2.61, 3.59, 18.07], [0.36, 1.8, 18.17], [2.84, 5.39, 18.66], [4.21, 3.16, 19.01], [4.21, 0.43, 19.01], [1.59, 3.16, 19.59], [1.59, 0.43, 19.59], [0.22, 5.39, 19.95], [2.98, 1.8, 20.43], [0.0, 0.0, 20.53], [0.0, 3.59, 20.53], [2.25, 5.39, 20.64], [5.0, 1.8, 21.12], [3.62, 4.05, 21.44], [3.62, 6.73, 21.44], [1.05, 4.04, 22.06], [1.05, 6.73, 22.06], [2.38, 1.8, 22.46], [4.82, 5.39, 22.84], [2.62, 7.18, 23.02], [2.62, 3.6, 23.02], [0.36, 1.8, 23.1], [2.84, 5.39, 23.64], [4.32, 3.34, 23.72], [4.32, 0.25, 23.72], [1.63, 3.2, 24.64], [1.64, 0.39, 24.65], [0.33, 5.39, 25.22], [2.79, 1.8, 25.81], [5.12, 0.04, 25.29], [5.12, 3.56, 25.29], [2.38, 5.39, 25.66], [4.94, 1.8, 25.68], [3.61, 3.81, 26.3], [3.61, 6.97, 26.3], [3.39, 0.0, 46.01], [2.26, 1.8, 46.36], [4.72, 1.8, 46.3], [0.84, 1.8, 44.75], [2.03, 0.0, 44.5], [4.68, 0.0, 44.46], [3.86, 0.0, 42.52], [2.9, 1.8, 42.53], [0.28, 1.8, 42.68], [1.31, 1.8, 40.84], [2.33, 0.0, 40.84], [4.94, 0.0, 40.84], [3.92, 7.18, 39.04], [2.89, 1.79, 39.04], [0.28, 1.79, 39.04], [1.31, 1.8, 37.24], [2.33, 0.0, 37.24], [4.94, 0.0, 37.24], [3.92, 7.18, 35.44], [2.89, 1.79, 35.44], [0.28, 1.79, 35.44], [1.31, 1.8, 33.63], [2.33, 0.0, 33.63], [4.94, 0.0, 33.63], [3.87, 7.18, 31.92], [2.89, 1.8, 31.92], [0.27, 1.8, 31.8], [0.93, 1.8, 29.83], [2.14, 0.05, 29.92], [4.81, 7.14, 30.07], [3.55, 7.15, 28.4], [2.3, 1.8, 27.8], [4.75, 1.8, 28.39], [3.39, 3.59, 46.01], [2.26, 5.39, 46.36], [4.72, 5.39, 46.3], [0.84, 5.39, 44.75], [2.03, 3.59, 44.5], [4.68, 3.59, 44.46], [3.86, 3.59, 42.52], [2.9, 5.39, 42.53], [0.28, 5.39, 42.68], [1.31, 5.39, 40.84], [2.33, 3.59, 40.84], [4.94, 3.6, 40.84], [3.92, 3.59, 39.04], [2.89, 5.38, 39.04], [0.28, 5.38, 39.04], [1.31, 5.39, 37.24], [2.33, 3.59, 37.24], [4.94, 3.6, 37.24], [3.92, 3.59, 35.44], [2.89, 5.38, 35.44], [0.28, 5.38, 35.44], [1.31, 5.39, 33.63], [2.33, 3.59, 33.63], [4.94, 3.6, 33.63], [3.86, 3.6, 31.92], [2.88, 5.39, 31.86], [0.28, 5.39, 31.84], [0.94, 5.39, 29.81], [2.14, 3.55, 29.92], [4.82, 3.64, 30.07], [3.55, 3.64, 28.4], [2.22, 5.39, 28.01], [4.78, 5.39, 28.31]], "largest_force_eV_per_A": 0.046}, "run_times": ["structure search with the learned potential PET-MAD and D3 (146 atoms): 260 s on 16 vCPUs (Intel Xeon).", "r²SCAN+rVV10 potentials and edges of a bulk crystal in our DFT code, 2 runs (6 to 20 atoms): 4 to 5 s each on 16 vCPUs (AMD EPYC).", "HSE06 band edges of a bulk crystal in our DFT code, 2 runs (6 to 20 atoms): 6 to 11 s each on 16 vCPUs (AMD EPYC).", "r²SCAN+rVV10 relaxation of a slab in our DFT code, 3 runs (66 to 146 atoms): 30 to 100 s each on 16 vCPUs (AMD EPYC).", "r²SCAN+rVV10 single point of a slab in our DFT code, 3 runs (66 to 146 atoms): 37 to 158 s each on 16 vCPUs (AMD EPYC)."]}